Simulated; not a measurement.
{"series": "Ru clusters on bare Si₀.₅Ge₀.₅(100), with buckled dimers (p(2×2))", "what_changes": "the number of atoms", "about": "These values are gathered from the members' own records, and the series may have further members that aren't given here. A pair of members is compared in the methods that have both. The methods disagree on it if two put it in opposite orders, each by more than any stated margin, and it's otherwise too close to tell if one is within that margin. Signs are counted likewise. A percentage is null where the mean size is within the margin. Agreement between methods doesn't show that they're right.", "quantities": [{"quantity": "energy per atom over the bulk metal, in eV", "methods_and_checks": ["Slab DFT in our DFT code, on the lowest flat and heaped clusters that a search with learned potentials and DFT found. Each semilocal method relaxed those, and any hybrid's or VASP's values are single points. A positive binding is a gain. One that breaks or much stretches a bond of the slab counts as reacted, and is used only where no other was found, or where most clusters react. A cluster is heaped if an atom sits on top of others, or stands over 1.2 Å above one and clearly further from the slab, so an upright one counts. Any other is called flat, and can be tilted, puckered or even three-dimensional. Either may be a saddle. This method missed our own marks against measurements. In r²SCAN+rVV10, dimers' binding on metals had a median error of 47% (0.09 eV; always guessing the measured median gives 34%), too strong in 6 of 14, with the right sign in 10 of 11 changes over 0.1 eV. Lone atoms' binding, nearly all on metals, had a median error of 26% (0.53 eV; always guessing the measured median gives 15%), too strong in 21 of 26, with the right sign in 48 of 62 changes over 0.1 eV. Whether the flat cluster of six is the lower gave the observed wetting in 50 of 59 pairs, and wrongly said 'wets' in 9 and 'does not wet' in 0, while guessing that metals alone are wetted gets 50. No nitride, silica or passivated face was among these. The search can miss a form's lowest cluster, and the slab, its mesh or a sheet's cell can be too small. A search of twice the effort from another seed, on 25 random pairs whose surface mostly stays intact, ended over 0.1 eV lower for 8 of 129 structures and as much higher for 1 (by at most 1.2 eV, or 11% of that one's binding against free atoms). It found 6 forms that the first hadn't, and missed 3. With a denser mesh (and a metal one layer thicker) or a wider sheet, the binding per atom of 12 clusters of four against free atoms moved by at most 0.09 eV (2%). Heaped less flat moved by at most 0.11 eV (10% of its mean size), but for one case whose new search missed the lowest heap, by 2.0 eV."], "members": [{"member": "2 atoms", "note": "The cluster that the energies use lies wholly beneath the slab's top layer, so they say nothing of how the metal binds to this surface or wets it. The surface reacts, and a lower structure may well have been missed.", "r²SCAN+rVV10": 0.43, "PBEsol": 0.26, "rev-vdW-DF2": 0.47}, {"member": "3 atoms", "note": "The cluster that the energies use lies wholly beneath the slab's top layer, so they say nothing of how the metal binds to this surface or wets it. The surface reacts, and a lower structure may well have been missed.", "r²SCAN+rVV10": 0.39, "PBEsol": 0.25, "rev-vdW-DF2": 0.46}], "agreement": {"margin": 0.04, "all methods": {"on_each_member's_sign": {"agree": 2, "disagree": 0}, "on_each_pair's_order": {"agree": 0, "disagree": 0, "too_close_to_tell": 1}}, "PBEsol against r²SCAN+rVV10": {"on_each_member's_sign": {"agree": 2, "disagree": 0}, "on_each_pair's_order": {"agree": 0, "disagree": 0, "too_close_to_tell": 1}, "mean_difference": -0.155, "mean_absolute_difference_as_percent_of_the_mean_size": 37.8, "mean_absolute_difference_in_changes_between_members_as_percent_of_their_mean_size": null}, "rev-vdW-DF2 against r²SCAN+rVV10": {"on_each_member's_sign": {"agree": 2, "disagree": 0}, "on_each_pair's_order": {"agree": 0, "disagree": 0, "too_close_to_tell": 1}, "mean_difference": 0.055, "mean_absolute_difference_as_percent_of_the_mean_size": 13.4, "mean_absolute_difference_in_changes_between_members_as_percent_of_their_mean_size": null}}}]}